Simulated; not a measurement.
{"property": "migration barrier, by several methods", "host": "NaH", "host_structure": "rock-salt", "defect": "vacancy of H", "charge": 1, "unpaired_electrons": 0, "definition": "One hop of an atom of H into the fully charged vacancy, over the shortest distance between two sites of that element (in r²SCAN's perfect crystal, 3.39 Å), counted from the lower of its two ends. It had one elastic band, and no other path or form was sought, so it needn't be the barrier to long-range diffusion. That charge needn't be the stable one.", "in_every_method": "The structures are r²SCAN's, in fixed supercells on the host's r²SCAN lattice, and the other methods' values are at those. A method shares the doubts of those that it builds on. There is no zero-point, thermal or spin–orbit term, and the two functionals have no added dispersion term. The supercells have no spin polarisation. A charged cell has a uniform background, and no correction, which would nearly cancel in a barrier.", "check_against_measurements": "The measured barriers were in cubic halides, LiH, MgO and SrTiO₃, and all but one were under 1 eV, so they say little of other oxides, nitrides or higher charges, whose errors may be several times as large.", "methods": [{"method": "r²SCAN", "program": "dft", "how": "Plane-wave PAW DFT at 520 eV, in 216 sites. The structures were relaxed with Γ alone, and the value is from single points with one mean-value k-point.", "known_error": "It missed 18 measured barriers of vacancies in simple salts and oxides by 0.10 eV on average (at worst 0.34 too low).", "barrier_eV": 0.49, "energies_of_the_band's_images_as_relaxed_eV": [0.0, 0.11, 0.37, 0.49, 0.37, 0.11, 0.0]}, {"method": "HSE06", "program": "dft", "how": "r²SCAN's value, plus the change from r²SCAN to HSE06 in self-consistent single points, in 64 sites at 520 eV with one mean-value k-point.", "known_error": "It missed 18 measured barriers of vacancies in simple salts and oxides by 0.12 eV on average (at worst 0.38 too low).", "barrier_eV": 0.48}, {"method": "RPA+ on r²SCAN's orbitals", "program": "dft", "how": "r²SCAN's value, plus the change from r²SCAN to exact exchange with random-phase correlation and a local short-range correction, evaluated once on r²SCAN's orbitals. That is for the whole cell of 64 sites at 500 eV, without the cores' correlation, at the one k-point (½, ½, 0).", "known_error": "It missed 18 measured barriers of vacancies in simple salts and oxides by 0.09 eV on average (at worst 0.33 too low). Another k-point moved its change by up to 0.24 eV in a test with a small gap, and by 0.03 or less in four others.", "barrier_eV": 0.5, "each_run_with_its_scf": ["2.6 minutes on 32 vCPUs, with 10 GiB", "2.6 minutes on 32 vCPUs, with 10 GiB"]}, {"method": "RPA+ on HSE06's orbitals", "program": "dft", "how": "HSE06's value, plus the change from HSE06 to exact exchange with random-phase correlation and a local short-range correction, evaluated once on HSE06's orbitals. That is for the whole cell of 64 sites at 500 eV, without the cores' correlation, at the one k-point (½, ½, 0).", "known_error": "It missed 18 measured barriers of vacancies in simple salts and oxides by 0.09 eV on average (at worst 0.34 too low). Other k-points moved its change by up to 0.05 eV in five hops in Si and Ge.", "barrier_eV": 0.5, "each_run_with_its_scf": ["3.1 minutes on 32 vCPUs, with 10 GiB", "3.5 minutes on 32 vCPUs, with 10 GiB"]}, {"method": "CCSD(T) embedded in RPA+", "program": "dft", "how": "The value in RPA+ on HSE06's orbitals, plus the change when coupled cluster with singles, doubles and perturbative triples replaces it for 58 electrons on and around 1 H and 7 Na, in the same cell and at the same k-point. It keeps about 8 to 11 virtual natural orbitals for each occupied one, with an MP2 correction for more. The rest of the crystal stays in RPA+.", "known_error": "It missed 18 measured barriers of vacancies in simple salts and oxides by 0.09 eV on average (at worst 0.34 too low). A larger region or more virtual orbitals moved it by up to 0.03 eV in five simple closed-shell hops.", "barrier_eV": 0.5, "each_run_with_its_scf_and_rpa": ["15.5 minutes on 32 vCPUs, with 36 GiB", "14.9 minutes on 32 vCPUs, with 36 GiB"]}], "warnings_in_those_runs": {"correlation_precision": "With these settings, the correlated method runs partly below double precision."}, "structures": {"about": "r²SCAN's places in the smaller cell, in Å, of the atoms near the change, at the minimum and then at the saddle, where like atoms are paired by nearness. A star marks CCSD(T)'s region.", "unit_cell_ang": [[4.794, 0.0, 0.0], [0.0, 4.794, 0.0], [0.0, 0.0, 4.794]], "supercell_ang": [[9.587, 0.0, 0.0], [0.0, 9.587, 0.0], [0.0, 0.0, 9.587]], "atoms": ["H* 0.00 0.00 0.00 → 1.14 -0.03 1.14", "Na* 2.34 0.00 -0.26 → 2.57 0.00 -0.29", "Na* -0.26 0.00 2.34 → -0.29 0.00 2.57", "Na* -0.06 -2.40 -0.06 → 0.03 -2.44 0.03", "Na* -0.06 2.40 -0.06 → 0.02 2.45 0.02", "Na* -2.45 0.00 -0.09 → -2.60 0.00 -0.06", "Na* -0.09 0.00 -2.45 → -0.06 0.00 -2.60", "Na* 2.34 -2.60 2.34 → 2.25 -2.44 2.25", "Na 2.34 2.60 2.34 → 2.26 2.45 2.26", "H 2.34 -2.34 0.00 → 2.40 -2.45 -0.12", "H 0.00 -2.34 2.34 → -0.12 -2.45 2.40", "H 2.34 2.34 0.00 → 2.40 2.45 -0.12", "H 0.00 2.34 2.34 → -0.12 2.45 2.40"]}, "run_times": ["r²SCAN relaxation of the crystal, in the DFT code (8 atoms): 11 s on 16 vCPUs (AMD EPYC).", "r²SCAN relaxation, in the DFT code, 4 runs (63 to 215 atoms): 9 to 25 s each on 16 vCPUs (AMD EPYC).", "r²SCAN elastic band, in the DFT code, 2 runs (63 to 215 atoms): 20 to 61 s each on 32 vCPUs (AMD EPYC).", "r²SCAN single point, in the DFT code, 4 runs (63 to 215 atoms): 7 to 22 s each on 16 vCPUs (AMD EPYC).", "HSE06 single point, in the DFT code, 2 runs (63 atoms): 19 to 21 s each on 16 vCPUs (AMD EPYC).", "RPA+ single point on r²SCAN's orbitals, in the DFT code, 2 runs (63 atoms): 158 to 160 s each on 32 vCPUs (AMD EPYC).", "RPA+ single point on HSE06's orbitals, in the DFT code, 2 runs (63 atoms): 186 to 213 s each on 32 vCPUs (AMD EPYC).", "CCSD(T) within RPA+ single point on HSE06's orbitals, in the DFT code, 2 runs (63 atoms): 894 to 930 s each on 32 vCPUs (AMD EPYC)."]}